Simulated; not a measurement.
{"formula": "K3La(BO3)2", "space_group": "Pnnm", "property": "band gap", "method": {"name": "HSE06, without phonons or spin–orbit coupling, but for the values that name the coupling", "program": "dft", "known_error": "In our tests on crystals other than halides to which it gave 4 to 6 eV, HSE06 missed 14 measured band gaps by 0.4 eV on average, nearly always too narrow, and 28 edges of absorption by as much, either way."}, "values": {"band_gap_eV": 4.69, "gap_type": "direct", "valence_top_at": "Γ", "conduction_bottom_at": "Γ", "least_direct_gap_eV": 4.69, "band_gap_with_spin_orbit_eV": 4.69}, "structure": {"cell": {"a": 6.964, "b": 9.705, "c": 5.676}, "sites": [["K", "2a", 0, 0, 0], ["K", "4g", 0.2381, 0.3317, 0], ["La", "2d", 0, 0.5, 0.5], ["B", "4g", 0.2423, 0.6648, 0], ["O", "4g", 0.296, 0.8021, 0], ["O", "8h", 0.2147, 0.5962, 0.2109]], "relaxed_in": "r²SCAN", "starting_structure": "a guess, made by putting other elements into another crystal's structure, and relaxing or resizing it with learned potentials"}, "ground_state": {"method": "r²SCAN", "program": "dft", "energy_above_hull_meV_per_atom": 0, "band_gap_eV": 3.62, "magnetic_order": "none"}, "notes_on_the_results": {"notes": ["Spin–orbit coupling doesn't change the gap in r²SCAN on this structure, and so is taken not to change HSE06's."]}, "run_times": {"this_property": ["HSE06 single point with band energies (24 atoms, 18 k-points, bands at 5 k-points): 21 s on 16 vCPUs (AMD EPYC).", "r²SCAN+SOC single point with band energies (24 atoms, 24 k-points, with a search for the band edges over many further k-points): 24 s on 16 vCPUs (AMD EPYC).", "Together these used 12 vCPU-minutes.", "Of these, the runs added for a study of the band edges with spin–orbit coupling (methods run: r²SCAN+SOC) used 6.4 vCPU-minutes.", "A calculation may also rest on runs that weren't added for it."]}}